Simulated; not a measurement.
{"formula": "Sr2CuAtO6", "space_group": "C2/m", "property": "relaxed structure and formation energy", "method": {"name": "r²SCAN", "program": "our DFT code", "known_error": "On oxides and halides in our tests, it missed measured formation enthalpies by 0.07 eV per atom and volumes by 1% on average."}, "notes": ["A learned potential took the relaxation's first steps, and DFT finished it. No distortion of lower symmetry was looked for, except any that an order of spins or orbitals brings, so the crystal may be unstable against one.", "The values with spin–orbit coupling rest on a further run, with no atom moved and the spins started along c. All the others leave it out. In our tests on six compounds, our DFT code and VASP differed by 0.01 eV per atom on average in the coupling's effect on the formation energy.", "The hull is built from a list of measured and predicted phases of these elements, in the same method. Most of those were relaxed by a learned potential and then loosely by DFT, which in a few left the potential's cell as it was.", "The states at the Fermi level are averaged over about 0.1 eV.", "A label such as O1 counts that element's sites, in the structure's order.", "Nearly all the compounds of At from which the hull is built are copies of like elements' compounds, so a missing competing phase is likelier than usual.", "Spin–orbit coupling, left out unless a result names it, is strong in At. In our r²SCAN tests it raised four astatides' formation energies by 0.2 eV per At atom, lowered KAtF₄'s by as much, and narrowed the astatides' gaps by up to 0.9 eV.", "Astatine has no stable isotope, so this crystal is radioactive.", "Without a U, r²SCAN can turn an insulating oxide or halide with moments into a metal.", "r²SCAN can give a metal moments that are too large, or that the real one lacks, and can choose the wrong order."], "caution": "Some of these results are doubtful; see the notes after them.", "values": {"formation_energy_eV_per_atom": -1.634, "energy_above_hull_meV_per_atom": 11, "band_gap_eV": 0.0, "states_at_fermi_level_per_eV_per_atom": 0.14, "unenhanced_sommerfeld_coefficient_mJ_per_K2_per_mol_of_atoms": 0.33, "density_g_per_cm3": 6.76, "volume_Å3_per_atom": 13.38, "magnetic_order": "antiferromagnetic", "kind_of_order_is_decided_in_this_method": true, "net_moment_μB_per_formula_unit": 0.0, "formation_energy_with_spin_orbit_eV_per_atom": -1.567, "band_gap_with_spin_orbit_eV": 0.0, "states_at_fermi_level_with_spin_orbit_per_eV_per_atom": 0.16, "dimensions_of_bonding": 3, "is_polar": false, "nearest_neighbours_Å": {"Cu–O": 2.01, "At–O": 2.09, "Sr–O": 2.55}, "neighbours": {"Sr": "12 O at 2.55 to 3.22 Å [distorted SrO₁₂ cuboctahedron]", "Cu": "6 O (4 at 2.01 and 2 at 2.04 Å) [CuO₆ octahedron]", "At": "6 O at 2.09 Å", "O1": "1 Cu at 2.04 Å, 1 At at 2.09 Å (Cu–O–At 159°) and 3 Sr (1 at 2.55 and 2 at 2.89 Å)", "O2": "1 Cu at 2.01 Å, 1 At at 2.09 Å (Cu–O–At 163°) and 4 Sr (2 at 2.64 to 2.65 and 2 at 3.09 to 3.13 Å)"}, "shortest_distances_of_other_pairs_Å": {"Sr–Cu": 3.49, "Sr–At": 3.49, "Sr–Sr": 4.0}, "lowest_mixture_of_other_formulas": [{"formula": "Sr3AtO6", "space_group": "R-3", "share_of_atoms": 0.417, "formation_energy_eV_per_atom": -2.114, "structure_is_by_analogy": true}, {"formula": "SrCu2O4", "space_group": "I4_1/a", "share_of_atoms": 0.35, "formation_energy_eV_per_atom": -1.467, "structure_is_by_analogy": true}, {"formula": "SrAt2O6", "space_group": "P-1", "share_of_atoms": 0.225, "formation_energy_eV_per_atom": -1.115, "structure_is_by_analogy": true}, {"formula": "At", "share_of_atoms": 0.008}], "energy_above_that_mixture_meV_per_atom": 11}, "structure": {"cell": {"a": 9.935, "b": 5.71, "c": 5.764, "beta": 125.1}, "sites": [["Sr", "4i", 0.2518, 0, 0.7591], ["Cu", "2a", 0, 0, 0], ["At", "2d", 0, 0.5, 0.5], ["O", "4i", 0.2468, 0, 0.3121], ["O", "8j", 0.0363, 0.2455, 0.7912]], "relaxed_in": "r²SCAN", "before_relaxation": {"source": "a guess, made by putting other elements into another crystal's structure, with its cell estimated from like compounds, by learned potentials and a fit to DFT's volumes", "space_group": "I4/m", "cell": {"a": 5.652, "c": 8.385}, "sites": [["Sr", "4d", 0, 0.5, 0.25], ["Cu", "2a", 0, 0, 0], ["At", "2b", 0, 0, 0.5], ["O", "4e", 0, 0, 0.2527], ["O", "8h", 0.1904, 0.2963, 0]]}}, "notes_on_the_results": {"notes": ["The crystal's relaxation began in space group I4/m with 10 atoms in the primitive cell, and didn't keep that symmetry.", "Through its 12 O, Sr shares faces with 6 Sr, 4 Cu and 4 At, and corners with 12 Sr. Through its 6 O, Cu shares faces with 8 Sr, and corners with 6 At. Through its 6 O, At shares faces with 8 Sr, and corners with 6 Cu.", "The formation energy is relative to fcc Sr (ferromagnetic in r²SCAN, unlike the real metal; the moments lower that metal by about 8 meV per Sr atom), fcc Cu, solid At₂ (a calculated form, as the solid has never been made) and O₂ molecules.", "Another structure of this formula, one built by analogy with a form of Sr₂CuIO₆, in space group I4/m, lies 2 meV per atom above the crystal, which counts as a tie, and has nearly the same volume.", "Against the structure on which the magnetic orders were first compared, the lowest one's relaxation strains the crystal by up to 2.0% and shifts atoms by up to 0.29 Å.", "It has no gap, as the valence and conduction bands overlap, by at least 0.32 eV.", "With spin–orbit coupling it has no gap, as the valence and conduction bands overlap by at least 0.36 eV. Without it there is none, as they overlap by at least 0.32 eV. The two overlaps come from different k-points, so a change in them needn't all be the coupling's."]}, "run_times": {"relaxation_and_ground_state": ["The learned potential PET-MAD, first guess at the structure, which DFT may not use (10 atoms): 12 s on 4 vCPUs (Intel Xeon).", "Our DFT code, r²SCAN single point, 5 runs: from 4 s (10 atoms, 5×5×5 k-mesh, light settings) to 25 s (20 atoms, 64 k-points, spin-polarised, light settings) on 4 vCPUs, summing to 68 s.", "Our DFT code, r²SCAN single point, 5 runs (spin-polarised): from 13 s (20 atoms, 64 k-points, light settings) to 40 s (10 atoms, 9×9×9 k-mesh) on 16 vCPUs (Intel Xeon), summing to 2.0 min.", "Our DFT code, r²SCAN relaxation, 6 runs (spin-polarised): from 2.9 min (10 atoms, 300 k-points, 15 steps) to 19 min (20 atoms, 168 k-points, 21 steps) on 16 vCPUs, summing to 58 min.", "Our DFT code, r²SCAN relaxation, unconverged (20 atoms, 168 k-points, spin-polarised, 30 steps): 29 min on 16 vCPUs (Intel Xeon).", "Our DFT code, r²SCAN single point with band energies, 3 runs (20 atoms, 360 k-points, spin-polarised): from 1.8 min (bands at 52 k-points) to 6.1 min (bands at 454 k-points) on 16 vCPUs, summing to 11 min.", "Our DFT code, r²SCAN single point with density of states (20 atoms, 75 k-points, 600-point k-mesh for the density of states, spin-polarised): 2.9 min on 16 vCPUs (Intel Xeon).", "Our DFT code, r²SCAN+SOC single point with density of states (20 atoms, 75 k-points, 600-point k-mesh for the density of states): 22 min on 16 vCPUs (Intel Xeon).", "Our DFT code, r²SCAN+SOC single point with band energies (20 atoms, 75 k-points, bands at 14 k-points): 6.1 min on 16 vCPUs (Intel Xeon).", "Together these used 35 vCPU-hours."]}}